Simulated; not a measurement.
{"property": "migration barrier, by several methods", "host": "Ge", "host_structure": "diamond-cubic", "defect": "interstitial Ag", "charge": 1, "unpaired_electrons": 0, "definition": "The highest point of the lowest path that was found on which the guest can travel without end in at least one direction, counted from the defect's lowest form (a form is a relaxed local minimum), at a fixed charge and spin. As for diffusion in equilibrium, the path needn't pass through that form, though a guest that starts there has to get out of it first. The guest may take a host atom's site while that atom stays beside it (within 3.3 Å for the lowest form, unless the path has a lower one, and about 4.7 Å on the way, or 0.3 Å more in the larger cell). It leaves out the energy to form the defect, and any trapping at others. That path is r²SCAN's, for travel in all three dimensions. A rough first look in r²SCAN tried the charges +2, +1 and 0, and set aside +2 and 0, for which it had no lowest form that held its carriers. This one was taken as the only one left. It needn't be the stable one at a given Fermi level.", "in_every_method": "The structures are r²SCAN's, in fixed supercells on the host's r²SCAN lattice, and the other methods' values are at those. A method shares the doubts of those that it builds on. There is no zero-point, thermal or spin–orbit term, and the two functionals have no added dispersion term. The values are for supercells with no spin polarisation, and a state with opposite moments on two parts of the defect can be lower. A charged cell has a uniform background, and no correction, which would nearly cancel in a barrier.", "check_against_measurements": "The measured barriers were of guests and vacancies, mostly in silicon, all under 2.1 eV, and none of a halogen. RPA+ and CCSD(T) came no nearer than r²SCAN. The search can miss a lower form or path, which no later method would mend, and a measured barrier can include trapping or be along a harder direction.", "methods": [{"method": "r²SCAN", "program": "dft", "how": "Plane-wave PAW DFT, on the host's r²SCAN lattice, with the supercell fixed and all atoms free. Forms were relaxed from many starts and joined by climbing-image elastic bands, in r²SCAN at 420 eV, in 64 sites with 2×2×2 k-points. The search then went on from its low forms and hops in 216 sites with one mean-value k-point. In all it took 33 relaxations and 9 bands in r²SCAN. r²SCAN's barrier is from single points on the deciding structures, at 520 eV with 2×2×2 k-points. Those runs were made earlier, and aren't among the times below.", "known_error": "It missed 20 measured barriers in covalent semiconductors by 0.11 eV on average (at worst 0.75 too low).", "barrier_eV": 0.25}, {"method": "HSE06", "program": "dft", "how": "r²SCAN's value, plus the change from r²SCAN to HSE06 in self-consistent single points, in 64 sites at 520 eV with 2×2×2 k-points.", "known_error": "It missed 20 measured barriers in covalent semiconductors by 0.14 eV on average (at worst 0.76 too low).", "barrier_eV": 0.32}, {"method": "RPA+ on r²SCAN's orbitals", "program": "dft", "how": "r²SCAN's value, plus the change from r²SCAN to exact exchange with random-phase correlation and a local short-range correction, evaluated once on r²SCAN's orbitals. That is for the whole cell of 64 sites at 500 eV, without the cores' correlation, at the one k-point (½, ½, 0).", "known_error": "It missed 19 measured barriers in covalent semiconductors by 0.11 eV on average (at worst 0.78 too low). Another k-point moved its change by up to 0.24 eV in a test with a small gap, and by 0.03 or less in four others.", "barrier_eV": 0.28, "each_run_with_its_scf": ["31.8 minutes on 32 vCPUs, with 26 GiB", "34.6 minutes on 32 vCPUs, with 26 GiB"]}, {"method": "RPA+ on HSE06's orbitals", "program": "dft", "how": "HSE06's value, plus the change from HSE06 to exact exchange with random-phase correlation and a local short-range correction, evaluated once on HSE06's orbitals. That is for the whole cell of 64 sites at 500 eV, without the cores' correlation, at the one k-point (½, ½, 0).", "known_error": "It missed 20 measured barriers in covalent semiconductors by 0.11 eV on average (at worst 0.77 too low). Other k-points moved its change by up to 0.05 eV in five hops in Si and Ge.", "doubts": ["Some of these results are doubtful; see the notes after them."], "barrier_eV": 0.29, "each_run_with_its_scf": ["42.6 minutes on 32 vCPUs, with 34 GiB", "43.5 minutes on 32 vCPUs, with 34 GiB"], "notes_on_the_results": {"doubts": ["The program warned of gap_may_close, as given below."]}}, {"method": "CCSD(T) embedded in RPA+", "program": "dft", "how": "The value in RPA+ on HSE06's orbitals, plus the change when coupled cluster with singles, doubles and perturbative triples replaces it for a region around the defect, in the same cell and at the same k-point. It keeps about 8 to 11 virtual natural orbitals for each occupied one, with an MP2 correction for more. The rest of the crystal stays in RPA+.", "known_error": "It missed 20 measured barriers in covalent semiconductors by 0.11 eV on average (at worst 0.73 too low). A larger region or more virtual orbitals moved it by up to 0.03 eV in five simple closed-shell hops.", "why_null": "It wasn't run, since a region of whole shells, with all the nearest neighbours of the atoms that change, would have over about 48 occupied orbitals, the limit that was set for these machines' memory.", "barrier_eV": null}], "warnings_in_those_runs": {"gap_may_close": "In an SCF for embedding: The band gap may be spurious or overestimated because this calculation uses exact exchange with too few k-points."}, "structures": {"about": "r²SCAN's places in the smaller cell, in Å, of the atoms near the change, at the minimum and then at the saddle, where like atoms are paired by nearness. The saddle needn't lie beside the minimum, so the arrows needn't show a single hop, and an atom's periodic image may be nearer to the guest than the place that is shown.", "unit_cell_ang": [[5.675, 0.0, 0.0], [0.0, 5.675, 0.0], [0.0, 0.0, 5.675]], "supercell_ang": [[0.0, -11.35, 0.0], [-11.35, 0.0, 0.0], [0.0, 0.0, -11.35]], "atoms": ["Ag 0.00 0.00 0.00 → 0.71 0.70 -0.70", "Ge 1.50 -1.50 -1.49 → 1.49 -1.58 -1.48", "Ge 0.00 2.89 0.01 → -0.07 2.99 0.08", "Ge 1.50 1.49 1.51 → 1.49 1.48 1.58", "Ge 0.00 0.00 -2.88 → -0.07 -0.08 -2.99", "Ge -1.50 1.50 -1.49 → -1.58 1.49 -1.49", "Ge 2.89 -0.01 0.01 → 2.99 -0.08 0.08", "Ge -1.50 -1.50 1.50 → -1.38 -1.38 1.38", "Ge -2.89 0.00 0.01 → -2.86 0.01 -0.01", "Ge 0.00 -2.90 0.01 → 0.01 -2.87 -0.01", "Ge 0.00 0.00 2.90 → 0.01 0.01 2.87"]}, "run_times": ["r²SCAN single point, in the DFT code, 2 runs (65 atoms): 26 to 45 s each on 16 vCPUs (AMD EPYC).", "HSE06 single point, in the DFT code, 2 runs (65 atoms): 153 to 191 s each on 16 vCPUs (AMD EPYC).", "RPA+ single point on r²SCAN's orbitals, in the DFT code, 2 runs (65 atoms): 1,908 to 2,077 s each on 32 vCPUs (AMD EPYC).", "RPA+ single point on HSE06's orbitals, in the DFT code, 2 runs (65 atoms): 2,558 to 2,613 s each on 32 vCPUs (AMD EPYC)."]}